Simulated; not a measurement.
{"series": "Thermal ALD from TiCpCl3 and SiH3Cl", "what_changes": "the film or its face", "about": "These values are gathered from the members' own records, and the series may have further members that aren't given here. A pair of members is compared in the methods that have both. The methods disagree on it if two put it in opposite orders, each by more than any stated margin, and it's otherwise too close to tell if one is within that margin. Signs are counted likewise. A percentage is null where the mean size is within the margin. Agreement between methods doesn't show that they're right.", "quantities": [{"quantity": "the lowest temperature at which one dose of the precursor by itself leaves a C atom a nm² in broken ligands, in K", "methods_and_checks": ["Our own mean-field simulations of thermal ALD on one face of the film, every 25 °C from 50 to 650 °C, with rate constants from plane-wave DFT: rev-vdW-DF2's structures and vibrations, and each functional's single points. Doses are 10 Pa of the precursor for 2 s and 100 Pa of each co-reactant for 10 s. optB88-vdW is close kin to rev-vdW-DF2, and RPBE has no dispersion, which can give a molecule a false barrier to landing. The model has only the film's own surface and buries free carbon only where a quantity says so, so it can miss the decomposition that ends a real window. It assumes that by-products never return, so that an uphill cycle can run, that a dose of Si or B limits itself, and that just one layer of a compound film can react in a cycle, and mixes freely. It also assumes that H and a co-reactant's own species don't crowd the precursor's, though in DFT's layers they do. Many windows rest on that, so a note gives rev-vdW-DF2's value with shared crowding where it differs. Each cycle has its own list of steps, whose choice can change a carbon-bearing precursor's growth hundreds of times, and decide whether there is any. A full layer can jam, since a step's products need their whole size in it, which can give a false lack of growth. Growth can be very sensitive to those sizes: making one residue 7% smaller cut one cycle's a hundredfold, and giving fragments that differ only in H their own sizes, in place of one, moved some onsets by over 200 K, in several functionals alike. Growth counts as the film's where it's near its composition, the precursor doesn't go on depositing with its residues, and no one foreign solid stays favoured, with over one atom a nm² of its foreign elements on the face, through all the doses (in unlimited growth, the precursor's) of the last cycle, or of most of the last ones where they swing. One usually is after some dose, so a real film may be impure. Growth doesn't count as self-limited where a longer dose of the precursor, or of a co-reactant with Al or Zn, was found to raise the deposit steeply, to several layers. All four functionals put every checked deposition from a halide, a carbonyl or RuO4 too far uphill, by about half of its enthalpy's mean size, so a lack of growth, or etching, may be false even where they agree. This model missed our pass mark against published processes (70% of each outcome right, and temperatures within 50 K, better than guessing their median and 75% in order). So did an earlier version, whose cases guided its changes. It ran at its own doses, on flat faces, and is fitted to no case, but wasn't built blind to any. Growth counted, self-limited or not, at any temperature that the paper tried, unless one foreign solid stayed favoured. The figures are rev-vdW-DF2's. Its new cases are too few for a pass. Of 6 processes that grew the metal, it grew it in 3, but all of those are just old cases with one more dose. In 6 that grew an oxide or a nitride, it grew no metal, but nothing else either. For 7 precursors, its temperatures of decomposition were a mean 219 K from the published ones (42% of the absolute temperature; +162 K with its sign), or 120 K (23%; +40 K) if their carbon can become graphite, against 85 K for guessing their median. Many of the published ones are only upper bounds, and one is disputed. On the old cases, which are no test of the changes, it grew the metal in 19 of the 24 that did (RPBE in 4, and rev-vdW-DF2 in 2 if every adsorbate crowds every other), and wrongly in 3 of the 11 that didn't. It was off by 78 K (16%; +58 K) in 18 lowest reported temperatures of growth, against 47 K for guessing, and by 267 K (50%; +255 K) in 8 of decomposition, or 126 K (24%; +37 K) with graphite, against 86 K. Temperatures outside 50 to 650 °C count as those ends, and without graphite 9 of the 15 precursors didn't decompose below 650 °C. Most of the processes that grew the metal burn the ligands of Ru, Rh or Ir, and none confirms the model's growth from a chloride, or of a silicide or an aluminide. The model also missed our pass mark on published processes for Co, Cu, Ni, Pt, W and four nitrides, with no silicide or aluminide among them. They were listed beforehand, but the model was then changed after runs on closely related cycles, and a few weren't calculated. In rev-vdW-DF2 it grew the metal in 13 of 15 that did (7 if every adsorbate crowds every other, and 4 in RPBE), though two of those were only a Cu precursor's own decomposition. The count stayed at 13 until more of nitrogen's steps were added, which made it 14, but that came after these results had been seen, so the gain is no test. It grew the metal in just 2 of 12 more that had been set aside as poorer tests. It grew a conducting nitride in 2 of 10 that did, and only from 450 °C. Of 28 that gave an oxide, another nitride or nothing, it wrongly grew the conductor in 11 (4 with that crowding), and nothing in 14. With O₂ or O₃ as the only co-reactant, all 12 processes of Co, Cu, Ni and W really gave oxides, but it gave the metal in 7. It was off by a mean 122 K (23% of the absolute temperature; +89 K with its sign) in 11 lowest reported temperatures of growth, most of all on the nitrides, against 79 K for guessing their median. In 11 temperatures of decomposition, many only bounds and none on Cu or Ni, it was off by 264 K (51%; +264 K), or 135 K (26%; +84 K) with graphite, against 66 K. Those figures count as 650 °C the 2 that didn't grow below that, and the 7 that didn't decompose (1 with graphite)."], "members": [{"member": "C49-TiSi₂(021)", "note": "None up to 923 K in RPBE. With shared crowding, 798 K. The precursor's carbon has no sink in the model's main runs, so any that stays shuts the face, and limits the growth by assumption. A lack of deposition by the precursor alone, or a window's upper end, is therefore no sign that it's stable. In the other limit, if its carbon can also become graphite with no barrier, which may be too easy, the precursor alone first goes on depositing at 475 °C in rev-vdW-DF2. Only bare C atoms and chains become graphite, so any other fragments can jam the face, and delay that by over 100 K. Near or below the simulated amounts of Cl*, DFT's layers rebuild the face or react, so their saturation is unsure, and a real face may go on reacting.", "rev-vdW-DF2": 598.0, "r²SCAN+rVV10": 598.0, "optB88-vdW": 573.0}, {"member": "C54-TiSi₂(111)", "note": "None up to 923 K in RPBE. The precursor's carbon has no sink in the model's main runs, so any that stays shuts the face, and limits the growth by assumption. A lack of deposition by the precursor alone, or a window's upper end, is therefore no sign that it's stable. In the other limit, if its carbon can also become graphite with no barrier, which may be too easy, the precursor alone first goes on depositing at 475 °C in rev-vdW-DF2. Only bare C atoms and chains become graphite, so any other fragments can jam the face, and delay that by over 100 K.", "rev-vdW-DF2": 623.0, "r²SCAN+rVV10": 648.0}, {"member": "C54-TiSi₂(131)", "note": "With shared crowding, 573 K. The precursor's carbon has no sink in the model's main runs, so any that stays shuts the face, and limits the growth by assumption. A lack of deposition by the precursor alone, or a window's upper end, is therefore no sign that it's stable. In the other limit, if its carbon can also become graphite with no barrier, which may be too easy, the precursor alone first goes on depositing at 425 °C in rev-vdW-DF2. Only bare C atoms and chains become graphite, so any other fragments can jam the face, and delay that by over 100 K.", "rev-vdW-DF2": 423.0, "optB88-vdW": 423.0, "RPBE": 573.0}, {"member": "TiSi(210)", "note": "With shared crowding, 448 K. The precursor's carbon has no sink in the model's main runs, so any that stays shuts the face, and limits the growth by assumption. A lack of deposition by the precursor alone, or a window's upper end, is therefore no sign that it's stable. In the other limit, if its carbon can also become graphite with no barrier, which may be too easy, the precursor alone first goes on depositing at 350 °C in rev-vdW-DF2. Only bare C atoms and chains become graphite, so any other fragments can jam the face, and delay that by over 100 K.", "r²SCAN+rVV10": 448.0, "RPBE": 748.0}, {"member": "Ti₅Si₃(0001)", "note": "Perhaps lower in rev-vdW-DF2, r²SCAN+rVV10, optB88-vdW and RPBE. The precursor's carbon has no sink in the model's main runs, so any that stays shuts the face, and limits the growth by assumption. A lack of deposition by the precursor alone, or a window's upper end, is therefore no sign that it's stable. In the other limit, if its carbon can also become graphite with no barrier, which may be too easy, the precursor alone still stops up to 650 °C in rev-vdW-DF2. Other residues, or fragments that don't reach bare C, can still shut the face, so that is no sign of stability either.", "rev-vdW-DF2": 323.0, "r²SCAN+rVV10": 323.0, "optB88-vdW": 323.0, "RPBE": 323.0}]}, {"quantity": "the lowest temperature at which the precursor by itself goes on depositing if its carbon can also become graphite with no barrier, in K", "methods_and_checks": ["Our own mean-field simulations of thermal ALD on one face of the film, every 25 °C from 50 to 650 °C, with rate constants from plane-wave DFT: rev-vdW-DF2's structures and vibrations, and each functional's single points. Doses are 10 Pa of the precursor for 2 s and 100 Pa of each co-reactant for 10 s. optB88-vdW is close kin to rev-vdW-DF2, and RPBE has no dispersion, which can give a molecule a false barrier to landing. The model has only the film's own surface and buries free carbon only where a quantity says so, so it can miss the decomposition that ends a real window. It assumes that by-products never return, so that an uphill cycle can run, that a dose of Si or B limits itself, and that just one layer of a compound film can react in a cycle, and mixes freely. It also assumes that H and a co-reactant's own species don't crowd the precursor's, though in DFT's layers they do. Many windows rest on that, so a note gives rev-vdW-DF2's value with shared crowding where it differs. Each cycle has its own list of steps, whose choice can change a carbon-bearing precursor's growth hundreds of times, and decide whether there is any. A full layer can jam, since a step's products need their whole size in it, which can give a false lack of growth. Growth can be very sensitive to those sizes: making one residue 7% smaller cut one cycle's a hundredfold, and giving fragments that differ only in H their own sizes, in place of one, moved some onsets by over 200 K, in several functionals alike. Growth counts as the film's where it's near its composition, the precursor doesn't go on depositing with its residues, and no one foreign solid stays favoured, with over one atom a nm² of its foreign elements on the face, through all the doses (in unlimited growth, the precursor's) of the last cycle, or of most of the last ones where they swing. One usually is after some dose, so a real film may be impure. Growth doesn't count as self-limited where a longer dose of the precursor, or of a co-reactant with Al or Zn, was found to raise the deposit steeply, to several layers. All four functionals put every checked deposition from a halide, a carbonyl or RuO4 too far uphill, by about half of its enthalpy's mean size, so a lack of growth, or etching, may be false even where they agree. This model missed our pass mark against published processes (70% of each outcome right, and temperatures within 50 K, better than guessing their median and 75% in order). So did an earlier version, whose cases guided its changes. It ran at its own doses, on flat faces, and is fitted to no case, but wasn't built blind to any. Growth counted, self-limited or not, at any temperature that the paper tried, unless one foreign solid stayed favoured. The figures are rev-vdW-DF2's. Its new cases are too few for a pass. Of 6 processes that grew the metal, it grew it in 3, but all of those are just old cases with one more dose. In 6 that grew an oxide or a nitride, it grew no metal, but nothing else either. For 7 precursors, its temperatures of decomposition were a mean 219 K from the published ones (42% of the absolute temperature; +162 K with its sign), or 120 K (23%; +40 K) if their carbon can become graphite, against 85 K for guessing their median. Many of the published ones are only upper bounds, and one is disputed. On the old cases, which are no test of the changes, it grew the metal in 19 of the 24 that did (RPBE in 4, and rev-vdW-DF2 in 2 if every adsorbate crowds every other), and wrongly in 3 of the 11 that didn't. It was off by 78 K (16%; +58 K) in 18 lowest reported temperatures of growth, against 47 K for guessing, and by 267 K (50%; +255 K) in 8 of decomposition, or 126 K (24%; +37 K) with graphite, against 86 K. Temperatures outside 50 to 650 °C count as those ends, and without graphite 9 of the 15 precursors didn't decompose below 650 °C. Most of the processes that grew the metal burn the ligands of Ru, Rh or Ir, and none confirms the model's growth from a chloride, or of a silicide or an aluminide. The model also missed our pass mark on published processes for Co, Cu, Ni, Pt, W and four nitrides, with no silicide or aluminide among them. They were listed beforehand, but the model was then changed after runs on closely related cycles, and a few weren't calculated. In rev-vdW-DF2 it grew the metal in 13 of 15 that did (7 if every adsorbate crowds every other, and 4 in RPBE), though two of those were only a Cu precursor's own decomposition. The count stayed at 13 until more of nitrogen's steps were added, which made it 14, but that came after these results had been seen, so the gain is no test. It grew the metal in just 2 of 12 more that had been set aside as poorer tests. It grew a conducting nitride in 2 of 10 that did, and only from 450 °C. Of 28 that gave an oxide, another nitride or nothing, it wrongly grew the conductor in 11 (4 with that crowding), and nothing in 14. With O₂ or O₃ as the only co-reactant, all 12 processes of Co, Cu, Ni and W really gave oxides, but it gave the metal in 7. It was off by a mean 122 K (23% of the absolute temperature; +89 K with its sign) in 11 lowest reported temperatures of growth, most of all on the nitrides, against 79 K for guessing their median. In 11 temperatures of decomposition, many only bounds and none on Cu or Ni, it was off by 264 K (51%; +264 K), or 135 K (26%; +84 K) with graphite, against 66 K. Those figures count as 650 °C the 2 that didn't grow below that, and the 7 that didn't decompose (1 with graphite)."], "members": [{"member": "C49-TiSi₂(021)", "note": "No temperature can be given in RPBE. The precursor's carbon has no sink in the model's main runs, so any that stays shuts the face, and limits the growth by assumption. A lack of deposition by the precursor alone, or a window's upper end, is therefore no sign that it's stable. In the other limit, if its carbon can also become graphite with no barrier, which may be too easy, the precursor alone first goes on depositing at 475 °C in rev-vdW-DF2. Only bare C atoms and chains become graphite, so any other fragments can jam the face, and delay that by over 100 K. Near or below the simulated amounts of Cl*, DFT's layers rebuild the face or react, so their saturation is unsure, and a real face may go on reacting.", "rev-vdW-DF2": 748.0, "r²SCAN+rVV10": 623.0, "optB88-vdW": 573.0}, {"member": "C54-TiSi₂(111)", "note": "No temperature can be given in RPBE. With shared crowding, 923 K. The precursor's carbon has no sink in the model's main runs, so any that stays shuts the face, and limits the growth by assumption. A lack of deposition by the precursor alone, or a window's upper end, is therefore no sign that it's stable. In the other limit, if its carbon can also become graphite with no barrier, which may be too easy, the precursor alone first goes on depositing at 475 °C in rev-vdW-DF2. Only bare C atoms and chains become graphite, so any other fragments can jam the face, and delay that by over 100 K.", "rev-vdW-DF2": 748.0, "r²SCAN+rVV10": 773.0, "optB88-vdW": 723.0}, {"member": "C54-TiSi₂(131)", "note": "The precursor's carbon has no sink in the model's main runs, so any that stays shuts the face, and limits the growth by assumption. A lack of deposition by the precursor alone, or a window's upper end, is therefore no sign that it's stable. In the other limit, if its carbon can also become graphite with no barrier, which may be too easy, the precursor alone first goes on depositing at 425 °C in rev-vdW-DF2. Only bare C atoms and chains become graphite, so any other fragments can jam the face, and delay that by over 100 K.", "rev-vdW-DF2": 698.0, "r²SCAN+rVV10": 748.0, "optB88-vdW": 698.0, "RPBE": 748.0}, {"member": "TiSi(210)", "note": "The precursor's carbon has no sink in the model's main runs, so any that stays shuts the face, and limits the growth by assumption. A lack of deposition by the precursor alone, or a window's upper end, is therefore no sign that it's stable. In the other limit, if its carbon can also become graphite with no barrier, which may be too easy, the precursor alone first goes on depositing at 350 °C in rev-vdW-DF2. Only bare C atoms and chains become graphite, so any other fragments can jam the face, and delay that by over 100 K.", "rev-vdW-DF2": 623.0, "r²SCAN+rVV10": 648.0, "optB88-vdW": 623.0, "RPBE": 773.0}, {"member": "Ti₅Si₃(0001)", "note": "No temperature can be given in rev-vdW-DF2, r²SCAN+rVV10, optB88-vdW and RPBE. The precursor's carbon has no sink in the model's main runs, so any that stays shuts the face, and limits the growth by assumption. A lack of deposition by the precursor alone, or a window's upper end, is therefore no sign that it's stable. In the other limit, if its carbon can also become graphite with no barrier, which may be too easy, the precursor alone still stops up to 650 °C in rev-vdW-DF2. Other residues, or fragments that don't reach bare C, can still shut the face, so that is no sign of stability either."}], "agreement": {"margin": 25.0, "all methods but RPBE": {"on_each_member's_sign": {"agree": 4, "disagree": 0}, "on_each_pair's_order": {"agree": 2, "disagree": 2, "too_close_to_tell": 2}}, "all methods": {"on_each_member's_sign": {"agree": 4, "disagree": 0}, "on_each_pair's_order": {"agree": 1, "disagree": 2, "too_close_to_tell": 3}}, "r²SCAN+rVV10 against rev-vdW-DF2": {"on_each_member's_sign": {"agree": 4, "disagree": 0}, "on_each_pair's_order": {"agree": 2, "disagree": 1, "too_close_to_tell": 3}, "mean_difference": -6.25, "mean_absolute_difference_as_percent_of_the_mean_size": 8.0, "mean_absolute_difference_in_changes_between_members_as_percent_of_their_mean_size": 123.5}, "optB88-vdW against rev-vdW-DF2": {"on_each_member's_sign": {"agree": 4, "disagree": 0}, "on_each_pair's_order": {"agree": 2, "disagree": 2, "too_close_to_tell": 2}, "mean_difference": -50.0, "mean_absolute_difference_as_percent_of_the_mean_size": 7.1, "mean_absolute_difference_in_changes_between_members_as_percent_of_their_mean_size": 129.4}, "RPBE against rev-vdW-DF2": {"on_each_member's_sign": {"agree": 2, "disagree": 0}, "on_each_pair's_order": {"agree": 0, "disagree": 0, "too_close_to_tell": 1}, "mean_difference": 100.0, "mean_absolute_difference_as_percent_of_the_mean_size": 15.1, "mean_absolute_difference_in_changes_between_members_as_percent_of_their_mean_size": 133.3}}}, {"quantity": "the width of the film's window of self-limited growth up to 400 °C, in K (25 for each temperature in it)", "methods_and_checks": ["Our own mean-field simulations of thermal ALD on one face of the film, every 25 °C from 50 to 650 °C, with rate constants from plane-wave DFT: rev-vdW-DF2's structures and vibrations, and each functional's single points. Doses are 10 Pa of the precursor for 2 s and 100 Pa of each co-reactant for 10 s. optB88-vdW is close kin to rev-vdW-DF2, and RPBE has no dispersion, which can give a molecule a false barrier to landing. The model has only the film's own surface and buries free carbon only where a quantity says so, so it can miss the decomposition that ends a real window. It assumes that by-products never return, so that an uphill cycle can run, that a dose of Si or B limits itself, and that just one layer of a compound film can react in a cycle, and mixes freely. It also assumes that H and a co-reactant's own species don't crowd the precursor's, though in DFT's layers they do. Many windows rest on that, so a note gives rev-vdW-DF2's value with shared crowding where it differs. Each cycle has its own list of steps, whose choice can change a carbon-bearing precursor's growth hundreds of times, and decide whether there is any. A full layer can jam, since a step's products need their whole size in it, which can give a false lack of growth. Growth can be very sensitive to those sizes: making one residue 7% smaller cut one cycle's a hundredfold, and giving fragments that differ only in H their own sizes, in place of one, moved some onsets by over 200 K, in several functionals alike. Growth counts as the film's where it's near its composition, the precursor doesn't go on depositing with its residues, and no one foreign solid stays favoured, with over one atom a nm² of its foreign elements on the face, through all the doses (in unlimited growth, the precursor's) of the last cycle, or of most of the last ones where they swing. One usually is after some dose, so a real film may be impure. Growth doesn't count as self-limited where a longer dose of the precursor, or of a co-reactant with Al or Zn, was found to raise the deposit steeply, to several layers. All four functionals put every checked deposition from a halide, a carbonyl or RuO4 too far uphill, by about half of its enthalpy's mean size, so a lack of growth, or etching, may be false even where they agree. This model missed our pass mark against published processes (70% of each outcome right, and temperatures within 50 K, better than guessing their median and 75% in order). So did an earlier version, whose cases guided its changes. It ran at its own doses, on flat faces, and is fitted to no case, but wasn't built blind to any. Growth counted, self-limited or not, at any temperature that the paper tried, unless one foreign solid stayed favoured. The figures are rev-vdW-DF2's. Its new cases are too few for a pass. Of 6 processes that grew the metal, it grew it in 3, but all of those are just old cases with one more dose. In 6 that grew an oxide or a nitride, it grew no metal, but nothing else either. For 7 precursors, its temperatures of decomposition were a mean 219 K from the published ones (42% of the absolute temperature; +162 K with its sign), or 120 K (23%; +40 K) if their carbon can become graphite, against 85 K for guessing their median. Many of the published ones are only upper bounds, and one is disputed. On the old cases, which are no test of the changes, it grew the metal in 19 of the 24 that did (RPBE in 4, and rev-vdW-DF2 in 2 if every adsorbate crowds every other), and wrongly in 3 of the 11 that didn't. It was off by 78 K (16%; +58 K) in 18 lowest reported temperatures of growth, against 47 K for guessing, and by 267 K (50%; +255 K) in 8 of decomposition, or 126 K (24%; +37 K) with graphite, against 86 K. Temperatures outside 50 to 650 °C count as those ends, and without graphite 9 of the 15 precursors didn't decompose below 650 °C. Most of the processes that grew the metal burn the ligands of Ru, Rh or Ir, and none confirms the model's growth from a chloride, or of a silicide or an aluminide. The model also missed our pass mark on published processes for Co, Cu, Ni, Pt, W and four nitrides, with no silicide or aluminide among them. They were listed beforehand, but the model was then changed after runs on closely related cycles, and a few weren't calculated. In rev-vdW-DF2 it grew the metal in 13 of 15 that did (7 if every adsorbate crowds every other, and 4 in RPBE), though two of those were only a Cu precursor's own decomposition. The count stayed at 13 until more of nitrogen's steps were added, which made it 14, but that came after these results had been seen, so the gain is no test. It grew the metal in just 2 of 12 more that had been set aside as poorer tests. It grew a conducting nitride in 2 of 10 that did, and only from 450 °C. Of 28 that gave an oxide, another nitride or nothing, it wrongly grew the conductor in 11 (4 with that crowding), and nothing in 14. With O₂ or O₃ as the only co-reactant, all 12 processes of Co, Cu, Ni and W really gave oxides, but it gave the metal in 7. It was off by a mean 122 K (23% of the absolute temperature; +89 K with its sign) in 11 lowest reported temperatures of growth, most of all on the nitrides, against 79 K for guessing their median. In 11 temperatures of decomposition, many only bounds and none on Cu or Ni, it was off by 264 K (51%; +264 K), or 135 K (26%; +84 K) with graphite, against 66 K. Those figures count as 650 °C the 2 that didn't grow below that, and the 7 that didn't decompose (1 with graphite)."], "members": [{"member": "C49-TiSi₂(021)", "note": "The precursor's carbon has no sink in the model's main runs, so any that stays shuts the face, and limits the growth by assumption. A lack of deposition by the precursor alone, or a window's upper end, is therefore no sign that it's stable. In the other limit, if its carbon can also become graphite with no barrier, which may be too easy, the precursor alone first goes on depositing at 475 °C in rev-vdW-DF2. Only bare C atoms and chains become graphite, so any other fragments can jam the face, and delay that by over 100 K. Near or below the simulated amounts of Cl*, DFT's layers rebuild the face or react, so their saturation is unsure, and a real face may go on reacting.", "rev-vdW-DF2": 0.0, "r²SCAN+rVV10": 0.0, "optB88-vdW": 0.0, "RPBE": 0.0}, {"member": "C54-TiSi₂(111)", "note": "The precursor's carbon has no sink in the model's main runs, so any that stays shuts the face, and limits the growth by assumption. A lack of deposition by the precursor alone, or a window's upper end, is therefore no sign that it's stable. In the other limit, if its carbon can also become graphite with no barrier, which may be too easy, the precursor alone first goes on depositing at 475 °C in rev-vdW-DF2. Only bare C atoms and chains become graphite, so any other fragments can jam the face, and delay that by over 100 K. Near or below the simulated amounts of Si*, DFT's layers rebuild the face or react, so their saturation is unsure, and a real face may go on reacting.", "rev-vdW-DF2": 0.0, "r²SCAN+rVV10": 0.0, "optB88-vdW": 0.0, "RPBE": 0.0}, {"member": "C54-TiSi₂(131)", "note": "The precursor's carbon has no sink in the model's main runs, so any that stays shuts the face, and limits the growth by assumption. A lack of deposition by the precursor alone, or a window's upper end, is therefore no sign that it's stable. In the other limit, if its carbon can also become graphite with no barrier, which may be too easy, the precursor alone first goes on depositing at 425 °C in rev-vdW-DF2. Only bare C atoms and chains become graphite, so any other fragments can jam the face, and delay that by over 100 K. Near or below the simulated amounts of Si*, DFT's layers rebuild the face or react, so their saturation is unsure, and a real face may go on reacting.", "rev-vdW-DF2": 0.0, "r²SCAN+rVV10": 0.0, "optB88-vdW": 0.0, "RPBE": 0.0}, {"member": "TiSi(210)", "note": "The precursor's carbon has no sink in the model's main runs, so any that stays shuts the face, and limits the growth by assumption. A lack of deposition by the precursor alone, or a window's upper end, is therefore no sign that it's stable. In the other limit, if its carbon can also become graphite with no barrier, which may be too easy, the precursor alone first goes on depositing at 350 °C in rev-vdW-DF2. Only bare C atoms and chains become graphite, so any other fragments can jam the face, and delay that by over 100 K. ", "rev-vdW-DF2": 0.0, "r²SCAN+rVV10": 0.0, "optB88-vdW": 0.0, "RPBE": 0.0}, {"member": "Ti₅Si₃(0001)", "note": "The precursor's carbon has no sink in the model's main runs, so any that stays shuts the face, and limits the growth by assumption. A lack of deposition by the precursor alone, or a window's upper end, is therefore no sign that it's stable. In the other limit, if its carbon can also become graphite with no barrier, which may be too easy, the precursor alone still stops up to 650 °C in rev-vdW-DF2. Other residues, or fragments that don't reach bare C, can still shut the face, so that is no sign of stability either.", "rev-vdW-DF2": 0.0, "r²SCAN+rVV10": 0.0, "optB88-vdW": 0.0, "RPBE": 0.0}], "agreement": {"margin": 25.0, "all methods but RPBE": {"on_each_member's_sign": {"agree": 0, "disagree": 0, "too_close_to_tell": 5}, "on_each_pair's_order": {"agree": 0, "disagree": 0, "too_close_to_tell": 10}}, "all methods": {"on_each_member's_sign": {"agree": 0, "disagree": 0, "too_close_to_tell": 5}, "on_each_pair's_order": {"agree": 0, "disagree": 0, "too_close_to_tell": 10}}, "r²SCAN+rVV10 against rev-vdW-DF2": {"on_each_member's_sign": {"agree": 0, "disagree": 0, "too_close_to_tell": 5}, "on_each_pair's_order": {"agree": 0, "disagree": 0, "too_close_to_tell": 10}, "mean_difference": 0.0, "mean_absolute_difference_as_percent_of_the_mean_size": null, "mean_absolute_difference_in_changes_between_members_as_percent_of_their_mean_size": null}, "optB88-vdW against rev-vdW-DF2": {"on_each_member's_sign": {"agree": 0, "disagree": 0, "too_close_to_tell": 5}, "on_each_pair's_order": {"agree": 0, "disagree": 0, "too_close_to_tell": 10}, "mean_difference": 0.0, "mean_absolute_difference_as_percent_of_the_mean_size": null, "mean_absolute_difference_in_changes_between_members_as_percent_of_their_mean_size": null}, "RPBE against rev-vdW-DF2": {"on_each_member's_sign": {"agree": 0, "disagree": 0, "too_close_to_tell": 5}, "on_each_pair's_order": {"agree": 0, "disagree": 0, "too_close_to_tell": 10}, "mean_difference": 0.0, "mean_absolute_difference_as_percent_of_the_mean_size": null, "mean_absolute_difference_in_changes_between_members_as_percent_of_their_mean_size": null}}}]}